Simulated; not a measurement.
{"series": "Reactions of Ta(CH3O)5 in the gas: exchange at Ta–CH3O", "what_changes": "the other molecule", "about": "These values are gathered from the members' own records, and the series may have further members that aren't given here. A pair of members is compared in the methods that have both. The methods disagree on it if two put it in opposite orders, each by more than any stated margin, and it's otherwise too close to tell if one is within that margin. Signs are counted likewise. A percentage is null where the mean size is within the margin. Agreement between methods doesn't show that they're right.", "quantities": [{"quantity": "the reaction's enthalpy at 298 K, in kJ/mol", "methods_and_checks": ["Single points in def2-TZVPD in PySCF, on ωB97X-D3(BJ) structures (or in a few cases ωB97X-V's) that the learned potential OrbMol-v2 proposed, with harmonic thermal terms. Each is one reaction of free molecules in the gas, which was listed by rule, and the pair may react faster in another way. Against measurements on small molecules, ωB97M-V missed three of our five marks. Its reaction enthalpies are off by 7 kJ/mol on average (8%) in 27 cases with no transition metal, which passed, and by 20 (24%) in 14 with one, which missed. Its 16 rates of abstraction are off threefold on average, which passed. Its 12 other rates are off twentyfold, and their changes between like cases by 106%, which missed. The worst are its only two of transition metals: Ti(NMe2)4 with NH3 is ten million times too slow, for no known reason, and Fe(CO)4 with H2, which changes spin, 20,000 times too fast. Its 20 activation energies are off by 7 kJ/mol (42%), which missed. In that order CCSD(T), which lacks that Ti case, is off by 6%, 16%, elevenfold, eightfold and 21%. Four more cases have no calculated rate. Nearly all the rates are of silanes and germanes, and none is of Mo, W, Ru, Rh or Ir, nor of an exchange between centres, a silylation, an addition to an oxo or a transfer of O."], "members": [{"member": "Ta(CH3O)5 + Al(CH3)3 → Ta(CH3O)4(CH3) + Al(CH3O)(CH3)2", "note": "Its own record has doubts.", "ωB97M-V": -1.9, "PW6B95-D3(BJ)": -1.8, "PBE0-D3(BJ)": 0.3, "r²SCAN-D4": 0.5}, {"member": "Ta(CH3O)5 + AlCl3 → Ta(CH3O)4Cl + Al(CH3O)Cl2", "note": "Its own record has doubts.", "ωB97M-V": -14.5, "PW6B95-D3(BJ)": -18.4, "PBE0-D3(BJ)": -16.9, "r²SCAN-D4": -16.6}, {"member": "Ta(CH3O)5 + AlH3 → TaH(CH3O)4 + AlH2(CH3O)", "note": "Its own record has doubts.", "ωB97M-V": -9.7, "PW6B95-D3(BJ)": -9.6, "PBE0-D3(BJ)": -9.8, "r²SCAN-D4": -7.5}, {"member": "Ta(CH3O)5 + BH3 → TaH(CH3O)4 + BH2OCH3", "ωB97M-V": -28.2, "PW6B95-D3(BJ)": -31.7, "PBE0-D3(BJ)": -32.7, "r²SCAN-D4": -24.9}, {"member": "Ta(CH3O)5 + HCOOH → Ta(CH3O)4(HCOO) + CH3OH", "ωB97M-V": -48.0, "PW6B95-D3(BJ)": -48.1, "PBE0-D3(BJ)": -43.1, "r²SCAN-D4": -49.2}, {"member": "Ta(CH3O)5 + HCl → Ta(CH3O)4Cl + CH3OH", "note": "Its own record has doubts.", "ωB97M-V": -28.4, "PW6B95-D3(BJ)": -33.9, "PBE0-D3(BJ)": -35.9, "r²SCAN-D4": -31.1}, {"member": "Ta(CH3O)5 + HI → Ta(CH3O)4I + CH3OH", "note": "Its own record has doubts.", "ωB97M-V": -19.7, "PW6B95-D3(BJ)": -28.0, "PBE0-D3(BJ)": -31.5, "r²SCAN-D4": -20.5}, {"member": "Ta(CH3O)5 + N2H4 → Ta(NH2NH)(CH3O)4 + CH3OH", "ωB97M-V": 32.3, "PW6B95-D3(BJ)": 30.6, "PBE0-D3(BJ)": 30.4, "r²SCAN-D4": 32.4}, {"member": "Ta(CH3O)5 + Si2H6 → Ta(CH3O)4(SiH3) + SiH3OCH3", "ωB97M-V": 35.5, "PW6B95-D3(BJ)": 35.6, "PBE0-D3(BJ)": 39.6, "r²SCAN-D4": 44.9}, {"member": "Ta(CH3O)5 + Si2H6 → TaH(CH3O)4 + CH3OSiH2SiH3", "ωB97M-V": 47.7, "PW6B95-D3(BJ)": 50.0, "PBE0-D3(BJ)": 49.4, "r²SCAN-D4": 55.0}, {"member": "Ta(CH3O)5 + SiH2Cl2 → Ta(CH3O)4Cl + SiH2ClOCH3", "note": "Its own record has doubts.", "ωB97M-V": -44.7, "PW6B95-D3(BJ)": -47.4, "PBE0-D3(BJ)": -45.6, "r²SCAN-D4": -46.2}, {"member": "Ta(CH3O)5 + SiH3N(CH3)2 → Ta(N(CH3)2)(CH3O)4 + SiH3OCH3", "ωB97M-V": 6.1, "PW6B95-D3(BJ)": 6.4, "PBE0-D3(BJ)": 8.0, "r²SCAN-D4": 8.4}, {"member": "Ta(CH3O)5 + SiH4 → Ta(CH3O)4(SiH3) + CH3OH", "ωB97M-V": 129.6, "PW6B95-D3(BJ)": 121.4, "PBE0-D3(BJ)": 112.6, "r²SCAN-D4": 130.5}, {"member": "Ta(CH3O)5 + Zn(C2H5)2 → Ta(C2H5)(CH3O)4 + Zn(C2H5)(CH3O)", "ωB97M-V": 75.3, "PW6B95-D3(BJ)": 74.3, "PBE0-D3(BJ)": 74.0, "r²SCAN-D4": 75.2}], "agreement": {"margin": 4.0, "all methods": {"on_each_member's_sign": {"agree": 13, "disagree": 0, "too_close_to_tell": 1}, "on_each_pair's_order": {"agree": 86, "disagree": 0, "too_close_to_tell": 5}}, "PW6B95-D3(BJ) against ωB97M-V": {"on_each_member's_sign": {"agree": 13, "disagree": 0, "too_close_to_tell": 1}, "on_each_pair's_order": {"agree": 87, "disagree": 0, "too_close_to_tell": 4}, "mean_difference": -2.29, "mean_absolute_difference_as_percent_of_the_mean_size": 7.2, "mean_absolute_difference_in_changes_between_members_as_percent_of_their_mean_size": 6.6}, "PBE0-D3(BJ) against ωB97M-V": {"on_each_member's_sign": {"agree": 13, "disagree": 0, "too_close_to_tell": 1}, "on_each_pair's_order": {"agree": 87, "disagree": 0, "too_close_to_tell": 4}, "mean_difference": -2.33, "mean_absolute_difference_as_percent_of_the_mean_size": 11.9, "mean_absolute_difference_in_changes_between_members_as_percent_of_their_mean_size": 12.1}, "r²SCAN-D4 against ωB97M-V": {"on_each_member's_sign": {"agree": 13, "disagree": 0, "too_close_to_tell": 1}, "on_each_pair's_order": {"agree": 87, "disagree": 0, "too_close_to_tell": 4}, "mean_difference": 1.39, "mean_absolute_difference_as_percent_of_the_mean_size": 7.0, "mean_absolute_difference_in_changes_between_members_as_percent_of_their_mean_size": 6.9}}}, {"quantity": "the enthalpy of the fastest path's highest saddle over the free reactants at 298 K, in kJ/mol", "methods_and_checks": ["Single points in def2-TZVPD in PySCF, on ωB97X-D3(BJ) structures (or in a few cases ωB97X-V's) that the learned potential OrbMol-v2 proposed, with harmonic thermal terms. Each is one reaction of free molecules in the gas, which was listed by rule, and the pair may react faster in another way. Against measurements on small molecules, ωB97M-V missed three of our five marks. Its reaction enthalpies are off by 7 kJ/mol on average (8%) in 27 cases with no transition metal, which passed, and by 20 (24%) in 14 with one, which missed. Its 16 rates of abstraction are off threefold on average, which passed. Its 12 other rates are off twentyfold, and their changes between like cases by 106%, which missed. The worst are its only two of transition metals: Ti(NMe2)4 with NH3 is ten million times too slow, for no known reason, and Fe(CO)4 with H2, which changes spin, 20,000 times too fast. Its 20 activation energies are off by 7 kJ/mol (42%), which missed. In that order CCSD(T), which lacks that Ti case, is off by 6%, 16%, elevenfold, eightfold and 21%. Four more cases have no calculated rate. Nearly all the rates are of silanes and germanes, and none is of Mo, W, Ru, Rh or Ir, nor of an exchange between centres, a silylation, an addition to an oxo or a transfer of O."], "members": [{"member": "Ta(CH3O)5 + AlCl3 → Ta(CH3O)4Cl + Al(CH3O)Cl2", "note": "Its own record has doubts.", "ωB97M-V": -166.3, "PW6B95-D3(BJ)": -167.9, "PBE0-D3(BJ)": -161.4, "r²SCAN-D4": -160.6}, {"member": "Ta(CH3O)5 + HCl → Ta(CH3O)4Cl + CH3OH", "note": "Its own record has doubts.", "ωB97M-V": -27.7, "PW6B95-D3(BJ)": -24.7, "PBE0-D3(BJ)": -35.3, "r²SCAN-D4": -36.9}, {"member": "Ta(CH3O)5 + HI → Ta(CH3O)4I + CH3OH", "note": "Its own record has doubts.", "ωB97M-V": -17.1, "PW6B95-D3(BJ)": -19.6, "PBE0-D3(BJ)": -25.0, "r²SCAN-D4": -26.7}, {"member": "Ta(CH3O)5 + N2H4 → Ta(NH2NH)(CH3O)4 + CH3OH", "ωB97M-V": 6.5, "PW6B95-D3(BJ)": 11.9, "PBE0-D3(BJ)": 4.2, "r²SCAN-D4": -0.9}, {"member": "Ta(CH3O)5 + Si2H6 → Ta(CH3O)4(SiH3) + SiH3OCH3", "ωB97M-V": 75.1, "PW6B95-D3(BJ)": 65.5, "PBE0-D3(BJ)": 73.7, "r²SCAN-D4": 75.4}, {"member": "Ta(CH3O)5 + Si2H6 → TaH(CH3O)4 + CH3OSiH2SiH3", "ωB97M-V": 25.3, "PW6B95-D3(BJ)": 20.9, "PBE0-D3(BJ)": 21.1, "r²SCAN-D4": 24.2}, {"member": "Ta(CH3O)5 + SiH2Cl2 → Ta(CH3O)4Cl + SiH2ClOCH3", "note": "Its own record has doubts.", "ωB97M-V": -37.8, "PW6B95-D3(BJ)": -40.6, "PBE0-D3(BJ)": -35.2, "r²SCAN-D4": -34.3}, {"member": "Ta(CH3O)5 + SiH4 → Ta(CH3O)4(SiH3) + CH3OH", "ωB97M-V": 131.8, "PW6B95-D3(BJ)": 124.2, "PBE0-D3(BJ)": 111.5, "r²SCAN-D4": 113.4}], "agreement": {"margin": 4.0, "all methods": {"on_each_member's_sign": {"agree": 7, "disagree": 0, "too_close_to_tell": 1}, "on_each_pair's_order": {"agree": 27, "disagree": 0, "too_close_to_tell": 1}}, "PW6B95-D3(BJ) against ωB97M-V": {"on_each_member's_sign": {"agree": 8, "disagree": 0}, "on_each_pair's_order": {"agree": 28, "disagree": 0}, "mean_difference": -2.51, "mean_absolute_difference_as_percent_of_the_mean_size": 7.6, "mean_absolute_difference_in_changes_between_members_as_percent_of_their_mean_size": 5.9}, "PBE0-D3(BJ) against ωB97M-V": {"on_each_member's_sign": {"agree": 8, "disagree": 0}, "on_each_pair's_order": {"agree": 27, "disagree": 0, "too_close_to_tell": 1}, "mean_difference": -4.52, "mean_absolute_difference_as_percent_of_the_mean_size": 10.5, "mean_absolute_difference_in_changes_between_members_as_percent_of_their_mean_size": 8.8}, "r²SCAN-D4 against ωB97M-V": {"on_each_member's_sign": {"agree": 7, "disagree": 0, "too_close_to_tell": 1}, "on_each_pair's_order": {"agree": 27, "disagree": 0, "too_close_to_tell": 1}, "mean_difference": -4.52, "mean_absolute_difference_as_percent_of_the_mean_size": 11.3, "mean_absolute_difference_in_changes_between_members_as_percent_of_their_mean_size": 9.5}}}]}